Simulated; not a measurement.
{"property": "how strain changes a point defect's energies", "host": "bixbyite In2O3", "formula": "In2O3", "defect": "a vacancy of In", "symbol": "v_In", "method": "Plane-wave PAW DFT, in a supercell of 160 sites with one k-point away from Γ, Gaussian smearing of 0.01 eV and no symmetry, at 0 K and without vibrations, dispersion or spin–orbit coupling. Each charge starts from its own lowest site, structure and spin, which a search of many sites, rebonded shapes and random moves had found in r²SCAN and HSE06, without strain and with an older build. HSE06 relaxed the atoms to 0.005 eV/Å without strain, and to 0.01 at each strain of the series. DD-r²SCAN and r²SCAN each moved the atoms again, without strain. Each method has its own lattice and elastic constants, and its cutoff's middle is 510 eV in HSE06, 570 eV in DD-r²SCAN and 570 eV in r²SCAN. DD-r²SCAN is a dielectric-dependent global hybrid on r²SCAN, whose 23.2% of exact exchange is the inverse of r²SCAN's optical permittivity. Each relaxed cell was searched for lower electronic states, with an open shell's net spin held. A strained one starts from the unstrained structure and magnetic order, so another form may come lower under strain. Dipoles come from the stress less the perfect supercell's, averaged over the defect's own symmetry. Charged formation energies have Kumagai and Oba's correction, with r²SCAN's static permittivity and its slope in the strain. Their dipoles take the band edge's own slope, in place of the program's estimated offset.", "known_error": "Against measurements, and as a share of their mean size, HSE06 missed the volumes of 12 dopants in Si, Ge, GaAs and diamond by 20% on average, the pressure shifts of 16 levels in Si, Ge, GaAs and InP by 19%, and the traceless dipoles of 6 defects in Si and diamond by 26%, with every clear sign right. Most of those levels' shifts are largely the band's own. No other host was checked, and so no oxide or nitride.", "definitions": "Strain and stress are positive in tension. The conventional cell's a lies along x and its b in the plane of x and y, and tensors are listed as xx, yy, zz, yz, xz and xy. The elastic dipole is minus the formation energy's slope in the strain, with the atoms' chemical potentials fixed. The relaxation volume is that energy's slope in the pressure, where 1 Å³ is 6.24 meV/GPa. It's the crystal's change of volume at a fixed number of sites. An atom's listed neighbours are only its nearest, and may leave out bonds that are over about a tenth longer. So these volumes and the series leave out the new site that a vacancy's atom may take elsewhere, which its formation volume and enthalpy would include. A charged defect's values depend on where its electrons go, and have the Fermi level tied to the valence band's top unless they name the conduction band. Where a strain splits either edge, dipoles and slopes take its mean, while the series takes the highest valence state and the lowest conduction one. Under biaxial strain the crystal is a film on the named plane with a free face, and under uniaxial stress a bar along the named direction with free sides, both by linear elasticity. Slopes are for the printed orientation under each equivalent plane or direction. The series takes at each sign the one that lowers the energy most, as if the defect could turn. Each charge is oriented and turned by itself, so the difference of two charges' printed slopes needn't be a level's. The values hold only for the printed form and its copies under the host's symmetry. Any form on an unlike site or along an unlike bond wasn't strained, though it can lie close in energy and have slopes of the other sign.", "notes": ["By the search it can also take the charge +1 and +2, at which it wasn't strained.", "All the methods share a supercell and k-point that needn't have the host's symmetry. Where an unpaired electron has nearly equal orbitals to choose from, that can pick one or turn the dipole.", "In HSE06 the correction for the charge's images gives +3 Å³ of the relaxation volume of the charge -3, which is less sure for that."], "host_crystal": {"space_group": "Ia-3", "a_b_c_Å": {"HSE06": [10.139, 10.139, 10.139], "DD-r²SCAN": [10.079, 10.079, 10.079], "r²SCAN": [10.157, 10.157, 10.157]}, "volume_per_atom_Å3": {"HSE06": 13.03, "DD-r²SCAN": 12.8, "r²SCAN": 13.1}, "bulk_modulus_GPa": {"HSE06": 171, "DD-r²SCAN": 186, "r²SCAN": 169}, "elastic_constants_in_HSE06_GPa": {"C11": 260, "C12": 127, "C44": 67}, "band_gap_eV": {"HSE06": 2.64, "DD-r²SCAN": 3.67, "r²SCAN": 1.67}, "gap_under_pressure_meV_per_GPa": {"HSE06": 37.1, "DD-r²SCAN": 35.6, "r²SCAN": 33.7}, "dipole_to_add_per_unit_charge_for_the_conduction_band_in_HSE06_eV": [6.3, 6.3, 6.3, 0.0, 0.0, 0.0]}, "states": [{"charge": 0, "net_spin_μB": 1, "structure_in_HSE06": {"point_group_within_0.04_Å": "2", "in_words": "A site of In, which in the perfect crystal has 6 neighbours at a mean 2.19 Å, is empty, with 2 O at 1.89 Å and 4 O at 2.37 to 2.46 Å from its middle. The host's other largest moves are O by 0.86 Å and O by 0.86 Å. The largest moments, in μB, are 0.47 on O and 0.46 on O.", "nearest_atoms_Å": ["O -0.44 -1.77 -0.48", "O 0.44 -1.77 0.48", "O -1.55 1.21 -1.31", "O 1.55 1.21 1.31", "O -1.47 0.91 1.76", "O 1.47 0.91 -1.76"]}, "elastic_dipole_eV": {"HSE06": [3.5, 5.0, 1.3, 0.0, -4.5, 0.0], "DD-r²SCAN": [3.2, 4.8, 0.9, 0.0, -5.0, 0.0], "r²SCAN": [2.3, 3.8, 0.3, 0.0, -4.6, 0.0]}, "relaxation_volume_Å3": {"HSE06": 3.1, "DD-r²SCAN": 2.6, "r²SCAN": 2.0}, "slopes_of_the_formation_energy": {"meV_per_%_of_biaxial_strain": {"(0 0 1)": {"HSE06": -72, "DD-r²SCAN": -71, "r²SCAN": -58}, "(0 1 0)": {"HSE06": 1, "DD-r²SCAN": 8, "r²SCAN": 11}, "(1 0 0)": {"HSE06": -29, "DD-r²SCAN": -25, "r²SCAN": -18}}, "meV_per_%_of_strain_under_uniaxial_stress": {"[1 1 0], [1 -1 0]": {"HSE06": -24, "DD-r²SCAN": -24, "r²SCAN": -20}, "[1 0 -1]": {"HSE06": -60, "DD-r²SCAN": -63, "r²SCAN": -57}, "[1 0 1]": {"HSE06": 60, "DD-r²SCAN": 69, "r²SCAN": 65}, "[0 1 -1], [0 1 1]": {"HSE06": -10, "DD-r²SCAN": -9, "r²SCAN": -6}}}}, {"charge": -3, "net_spin_μB": 0, "structure_in_HSE06": {"point_group_within_0.1_Å": "-3", "in_words": "A site of In, which in the perfect crystal has 6 neighbours at a mean 2.18 Å, is empty, with 6 O at 2.47 to 2.48 Å from its middle. The host's other largest moves are O by 0.31 Å, O by 0.31 Å, O by 0.31 Å and O by 0.30 Å.", "nearest_atoms_Å": ["O -1.48 -1.61 -1.17", "O 1.17 -1.48 1.61", "O -1.17 1.48 -1.60", "O -1.60 1.17 1.48", "O 1.48 1.60 1.17", "O 1.60 -1.17 -1.48"]}, "elastic_dipole_eV": {"HSE06": [10.5, 10.5, 10.5, -2.0, -2.0, 2.0], "DD-r²SCAN": [10.7, 10.7, 10.7, -2.4, -2.4, 2.4], "r²SCAN": [8.9, 8.9, 8.9, -2.2, -2.2, 2.2]}, "relaxation_volume_Å3": {"HSE06": 9.9, "DD-r²SCAN": 9.2, "r²SCAN": 8.4}, "relaxation_volume_with_the_Fermi_level_at_the_conduction_band_Å3": {"HSE06": -8.0, "DD-r²SCAN": -7.9, "r²SCAN": -7.8}, "slopes_of_the_formation_energy": {"meV_per_%_of_biaxial_strain": {"(0 0 1), (0 1 0), (1 0 0)": {"HSE06": -108, "DD-r²SCAN": -106, "r²SCAN": -89}}, "meV_per_%_of_strain_under_uniaxial_stress": {"[1 1 0], [1 0 -1], [0 1 -1]": {"HSE06": -63, "DD-r²SCAN": -68, "r²SCAN": -59}, "[1 -1 0], [1 0 1], [0 1 1]": {"HSE06": -10, "DD-r²SCAN": -5, "r²SCAN": -1}}}}], "levels": [{"transition": "(0/-3)", "notes": ["These charges' lowest forms are different centres, on unlike sites. So this level and its shifts hold only if the defect can move from one to the other."], "above_the_valence_band_eV": {"HSE06": 2.09, "DD-r²SCAN": 2.51, "r²SCAN": 1.3}, "growth_of_its_distance_from_the_valence_band_meV_per_GPa": {"HSE06": 14, "DD-r²SCAN": 14, "r²SCAN": 13}, "growth_of_its_distance_from_the_conduction_band_meV_per_GPa": {"HSE06": 23, "DD-r²SCAN": 22, "r²SCAN": 20}}], "agreement_of_the_methods": "Each of the defect's volumes and slopes has 3 methods. Of the 15 that aren't close to zero, they agree on every sign, and their range is a median 18% of the largest size. They agree on the order of the charges' volumes.", "series_in_HSE06": {"hydrostatic_pressure": {"volume_change_%": [-1.5, 0.0, 1.5], "pressure_GPa": [2.66, 0.0, -2.47], "band_gap_eV": [2.734, 2.637, 2.543], "charge_0": {"change_in_formation_energy_meV": [40, 0, -57], "mean_distance_from_an_empty_site_of_In_to_its_neighbours_Å": [2.211, 2.239, 2.268]}, "charge_-3": {"change_in_formation_energy_meV": [154, 0, -169], "mean_distance_from_an_empty_site_of_In_to_its_neighbours_Å": [2.441, 2.474, 2.505]}, "(0/-3)_between_different_centres_above_the_valence_band_eV": [2.132, 2.094, 2.057]}, "biaxial_strain_on_(0 0 1)_unless_another_is_named": {"strain_%": [-2.0, -1.0, 0.0, 1.0, 2.0], "stress_GPa": [-5.54, -2.7, 0.0, 2.56, 4.99], "volume_change_per_unit_strain": 1.02, "band_gap_eV": [2.72, 2.685, 2.637, 2.558, 2.467], "rise_of_the_valence_top_beyond_its_mean_slope_meV": [38, 15, 0, 13, 33], "charge_0": {"plane": ["(0 1 0)", "(0 1 0)", null, "(0 0 1)", "(0 0 1)"], "change_in_formation_energy_meV": [-53, -13, 0, -90, -212], "mean_distance_from_an_empty_site_of_In_to_its_neighbours_Å": [2.23, 2.234, 2.239, 2.268, 2.296]}, "charge_-3": {"change_in_formation_energy_meV": [40, 48, 0, -164, -381], "mean_distance_from_an_empty_site_of_In_to_its_neighbours_Å": [2.433, 2.452, 2.474, 2.496, 2.519]}, "(0/-3)_between_different_centres_above_the_valence_band_eV": [2.125, 2.114, 2.094, 2.069, 2.038]}, "uniaxial_stress_along_[1 1 0]_unless_another_is_named": {"strain_%": [-1.0, 0.0, 1.0], "stress_GPa": [-1.81, 0.0, 1.74], "volume_change_per_unit_strain": 0.35, "band_gap_eV": [2.654, 2.637, 2.612], "rise_of_the_valence_top_beyond_its_mean_slope_meV": [5, 0, 3], "charge_0": {"direction": ["[1 0 1]", null, "[1 0 -1]"], "change_in_formation_energy_meV": [-65, 0, -62], "mean_distance_from_an_empty_site_of_In_to_its_neighbours_Å": [2.239, 2.239, 2.242]}, "charge_-3": {"direction": ["[1 -1 0]", null, "[1 1 0]"], "change_in_formation_energy_meV": [-13, 0, -80], "mean_distance_from_an_empty_site_of_In_to_its_neighbours_Å": [2.467, 2.474, 2.483]}, "(0/-3)_between_different_centres_above_the_valence_band_eV": [2.111, 2.094, 2.088]}}, "run_times": ["HSE06 relaxation and search for lower states of the perfect supercell, in the DFT code (160 atoms): 33 s on one H200.", "HSE06 relaxation and search for lower states, in the DFT code, 2 runs (159 atoms): 31 to 39 s each on one H200.", "HSE06 relaxations and searches for lower states under strain of the perfect supercell, in the DFT code (160 atoms): 53 s on one H100.", "HSE06 relaxations and searches for lower states under strain of the perfect supercell, in the DFT code, 6 runs (160 atoms): 62 to 116 s each on one H200.", "HSE06 relaxations and searches for lower states under strain, in the DFT code, 2 runs (159 atoms): 195 to 259 s each on one H200.", "DD-r²SCAN relaxation and search for lower states of the perfect supercell, in the DFT code (160 atoms): 50 s on one H100.", "DD-r²SCAN relaxation and search for lower states, in the DFT code, 2 runs (159 atoms): 53 to 55 s each on one H200.", "r²SCAN relaxation and search for lower states of the perfect supercell, in the DFT code (160 atoms): 91 s on 16 vCPUs (AMD EPYC).", "r²SCAN relaxation and search for lower states, in the DFT code, 2 runs (159 atoms): 73 to 142 s each on 16 vCPUs (AMD EPYC)."]}